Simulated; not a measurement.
{"reaction": "Al(CH3)2Cl + Si2H6 → AlH(CH3)2 + SiH3SiH2Cl", "what": "Exchange of ligands in the gas: Cl on Al changes places with H on the Si of Si2H6.", "about": "One reaction of two uncharged molecules in the gas. The first is a precursor for atomic layer or chemical vapour deposition, a fragment of one or the product of its earlier exchanges, and the other a co-reactant, etchant, by-product or radical that it may meet. Such reactions run where doses overlap, and are only analogues of those on a surface. The reaction was listed by rule, so the same pair may react faster in another way, and its molecules may never have been made. Each is taken as a monomer, though some, such as BH3 and many of Al's, dimerise. Formulas show which atoms are joined, and no multiple bonds.", "method": {"program": "PySCF 2.15.1, in Gaussian basis sets with density fitting. Elements beyond Kr have scalar-relativistic core potentials, and lighter ones no relativity.", "search": "The learned potential OrbMol-v2 searched each molecule's shapes, conformers and spins. It sought the path from random guesses with the bonds half made, and by drawing the free molecules together, and followed each saddle down on both sides. Isomers of one complex are taken to interconvert freely.", "structures": "The lowest few forms of each molecule and the lowest path's saddles were relaxed in ωB97X-D3(BJ), in def2-TZVP with def2-SVP on C and H. So were that path's intermediates, and the reactants' complex and the deepest one where the potential binds them by over 34 kJ/mol, in one whole spin. That functional also gave the harmonic vibrations (by finite differences), the dipoles, the Mayer bond orders and the Hirshfeld charges, whose free atoms are spherical, spin-restricted Hartree–Fock ones.", "energies": "Single points on those structures in def2-TZVPD, with no counterpoise correction. ωB97M-V is the main method, and each molecule has the spin that is lowest in it. Open shells are unrestricted, and so is a singlet saddle, pair's complex or molecule with a partly filled d shell, where ωB97X-D3(BJ) finds that lower. Those states were tested for stability only in that functional, from which the others start. The d⁰ molecules of Cr, Ru and Os were tested too, unless a doubt says otherwise, but are taken as open shells only where all four functionals prefer that by 8 kJ/mol or more, since exact exchange favours it. Other singlet molecules are restricted and untested. r²SCAN has no exact exchange, and usually puts barriers too low. Spin–orbit coupling is left out, but for the levels of free O, OH and halogen atoms, which are from separate first-order PBE0 runs in our DFT code.", "CCSD(T)": "On restricted Hartree–Fock orbitals with a frozen core, in def2-TZVPP, plus MP2's change on going to def2-QZVPP. It isn't extrapolated to a complete basis. Transition metals' outer s and p shells, and the d shells of Ga to Br and In to I, are correlated in these valence bases with no counterpoise correction, which overbinds their saddles and complexes (by up to 26 kJ/mol, or 39%, in a few tests in MP2).", "thermal_terms": "Ideal gases at 1 bar, of rigid rotors with unscaled harmonic vibrations, each in one conformer. The entropy of modes under about 100 cm⁻¹ is damped by Grimme's formula. All the methods share these terms.", "rates": "Transition-state theory from the free reactants over each saddle, with Eckart's tunnelling. That is in series with their meeting, as hard spheres 5 Å across, and with the products' parting, by detailed balance with such a meeting (or for a single product, with its falling apart at kT/h). They're forward rates, in the limit of high pressure, with any complex in a steady state. An error of 10 kJ/mol changes one eightfold at 300 °C. The shared entropies' error can be tenfold too, and isn't in the spread."}, "known_errors": ["Against measurements on small molecules, ωB97M-V missed three of our five marks. Its reaction enthalpies are off by 7 kJ/mol on average (8%) in 27 cases with no transition metal, which passed, and by 20 (24%) in 14 with one, which missed. Its 16 rates of abstraction are off threefold on average, which passed. Its 12 other rates are off twentyfold, and their changes between like cases by 106%, which missed. The worst are its only two of transition metals: Ti(NMe2)4 with NH3 is ten million times too slow, for no known reason, and Fe(CO)4 with H2, which changes spin, 20,000 times too fast. Its 20 activation energies are off by 7 kJ/mol (42%), which missed. In that order CCSD(T), which lacks that Ti case, is off by 6%, 16%, elevenfold, eightfold and 21%. Four more cases have no calculated rate. Nearly all the rates are of silanes and germanes, and none is of Mo, W, Ru, Rh or Ir, nor of an exchange between centres, a silylation, an addition to an oxo or a transfer of O.", "In 47 random cases with a rate, most of them small, a separate search from other random starts gave one over ten times higher in 1 (2%), by 300,000 times, and over ten times lower in 2.", "DFT refines only the potential's lowest saddle for a stage, unless that fails. "], "molecules": {"Al(CH3)2Cl": {"spin": "singlet", "reacting_bonds": ["Al–Cl 2.11 Å, order 1.14"], "charges_e": ["Al +0.58"], "dipole_D": 2.18, "symmetry_number": 2}, "Si2H6": {"spin": "singlet", "reacting_bonds": ["Si–H 1.49 Å, order 0.95"], "charges_e": ["Si +0.20"], "dipole_D": 0.0, "symmetry_number": 6}, "AlH(CH3)2": {"spin": "singlet", "reacting_bonds": ["Al–H 1.59 Å, order 0.94"], "charges_e": ["Al +0.55"], "dipole_D": 0.75, "symmetry_number": 2}, "SiH3SiH2Cl": {"spin": "singlet", "reacting_bonds": ["Si–Cl 2.06 Å, order 1.11"], "charges_e": ["Si +0.25"], "dipole_D": 1.44, "symmetry_number": 1}}, "reaction_enthalpy_at_298_K_kJ_mol": {"ωB97M-V": 86.7, "PW6B95-D3(BJ)": 87.1, "PBE0-D3(BJ)": 86.9, "r²SCAN-D4": 90.6, "CCSD(T)": 89.4, "range": "3.9 kJ/mol, 4% of their mean size", "signs": "agree"}, "of_which_zero_point_kJ_mol": -2.6, "reaction_entropy_at_298_K_J_mol_K": 15.5, "ωB97M-V_reaction_free_energy_at_1_bar_kJ_mol": {"100 °C": 81.0, "200 °C": 79.6, "300 °C": 78.2, "400 °C": 76.8}, "paths": [{"whole_spin": "singlet", "tries": 128, "path": "The lowest found. A lower one may exist.", "stages": [{"saddle_between": "the reactants' complex and the products' complex, by descents on the potential, whose saddle is like this one", "imaginary_mode_cm-1": "215i", "enthalpy_over_the_free_reactants_at_298_K_kJ_mol": {"ωB97M-V": 77.9, "PW6B95-D3(BJ)": 68.1, "PBE0-D3(BJ)": 65.2, "r²SCAN-D4": 69.7, "CCSD(T)": 83.5, "range": "18.3 kJ/mol, 25% of their mean size", "signs": "agree"}, "of_which_zero_point_kJ_mol": 6.0, "entropy_at_298_K_J_mol_K": -165.9, "parting": ["Al–Cl 2.29 Å, order 0.61", "Si–H 1.72 Å, order 0.44"], "forming": ["Al–H 1.68 Å, order 0.46", "Si–Cl 2.33 Å, order 0.64"], "other_bonds_between_the_two": ["Al–Si 2.93 Å, order 0.15"], "charge_on_the_first_reactants_atoms_e": 0.04, "structure_Å": "Al 0.00 0.00 0.00; C 1.74 0.87 0.08; H 1.64 1.95 -0.10; H 2.42 0.47 -0.69; H 2.23 0.74 1.06; C -1.26 0.02 -1.48; H -2.16 -0.57 -1.27; H -0.80 -0.37 -2.41; H -1.59 1.05 -1.70; Cl -1.11 0.37 1.96; Si 1.91 -1.88 2.87; H 2.33 -0.54 3.37; H 2.10 -2.87 3.96; H 2.75 -2.25 1.70; Si -0.34 -1.81 2.28; H -0.91 -3.06 1.71; H 0.12 -1.55 0.64; H -1.09 -1.71 3.58"}], "lowest_complexes_found": [{"what": "the products' complex", "enthalpy_over_the_free_reactants_at_298_K_kJ_mol": {"ωB97M-V": 48.5, "PW6B95-D3(BJ)": 46.0, "PBE0-D3(BJ)": 45.9, "r²SCAN-D4": 53.3, "range": "7.4 kJ/mol, 15% of their mean size", "signs": "agree"}, "entropy_at_298_K_J_mol_K": -156.5, "parting": ["Al–Cl 2.51 Å, order 0.34", "Si–H 2.63 Å, order 0.05"], "forming": ["Al–H 1.61 Å, order 0.82", "Si–Cl 2.12 Å, order 0.93"], "charge_on_the_first_reactants_atoms_e": 0.0}]}], "rates": {"°C": [100, 200, 300, 400], "log10_rate_constant_cm3_per_molecule_and_s": {"ωB97M-V": [-26.0, -23.6, -22.0, -20.8], "PW6B95-D3(BJ)": [-24.7, -22.5, -21.1, -20.1], "PBE0-D3(BJ)": [-24.3, -22.2, -20.8, -19.8], "r²SCAN-D4": [-24.9, -22.7, -21.2, -20.2], "CCSD(T)": [-26.8, -24.2, -22.5, -21.3], "range": [2.5, 2.0, 1.7, 1.5]}, "ωB97M-V_log10_chance_per_collision": [-16.6, -14.2, -12.6, -11.5], "ωB97M-V_limited_at_300_°C_by": "a saddle", "ωB97M-V_tunnelling_factor_at_the_highest_saddle": [1.0, 1.0, 1.0, 1.0]}, "run_times": ["search over shapes, conformers and spins, with the learned potential OrbMol-v2, 4 runs (8 to 10 atoms): 12 to 28 s each on 4 vCPUs (AMD EPYC, Intel Xeon).", "ωB97X-D3(BJ) relaxations and vibrations, and single points in four functionals, in PySCF, 4 runs (8 to 10 atoms): 60 to 141 s each on 4 vCPUs (AMD EPYC, Intel Xeon).", "search for a reaction's path, with the learned potential OrbMol-v2, 2 runs (18 atoms): 321 to 391 s each on 16 vCPUs (AMD EPYC, Intel Xeon).", "ωB97X-D3(BJ) saddle search and vibrations, and single points in four functionals, in PySCF (18 atoms): 978 s on 8 vCPUs (AMD EPYC).", "ωB97X-D3(BJ) relaxation of a complex, its vibrations, and single points in four functionals, in PySCF (18 atoms): 1,030 s on 8 vCPUs (AMD EPYC).", "CCSD(T) in a triple-zeta basis, and MP2 in that and a quadruple-zeta one, in PySCF (18 atoms): 2,069 s on 16 vCPUs (AMD EPYC).", "CCSD(T) in a triple-zeta basis, and MP2 in that and a quadruple-zeta one, in PySCF (10 atoms): 167 s on 8 vCPUs (AMD EPYC).", "CCSD(T) in a triple-zeta basis, and MP2 in that and a quadruple-zeta one, in PySCF, 3 runs (8 to 10 atoms): 59 to 179 s each on 4 vCPUs (AMD EPYC)."]}